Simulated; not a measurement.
{"formula": "RbSc3O5", "space_group": "Pnma", "property": "effective masses", "method": {"name": "r²SCAN without spin–orbit coupling or phonons, as the bare bands' conductivity masses, averaged over each edge's carriers at 300 K", "program": "The DFT code and BoltzTraP2 26.3.1", "known_error": "We have no test on bands as narrow as its holes', whose masses depend strongly on the functional, and whose real carriers often hop as small polarons, while in our tests the electrons' masses of 12 semiconductors were 8% off HSE06's."}, "notes": ["A carrier's mass is the harmonic mean over directions.", "The distance to the next band is the least at one k-point, among the states within 0.1 eV of the edge.", "A density-of-states mass gives the effective density of states at 300 K, and can lie under the conductivity mass where a band isn't parabolic.", "The remaining notes are on the crystal's structure and ground state.", "The gap in r²SCAN is typically 20 to 30% too narrow, by our tests."], "values": {"electron_mass_mₑ": 2.6, "electron_masses_by_direction_mₑ": {"along b": 0.95, "along a": 20, "along c": 31}, "electron_density_of_states_mass_mₑ": 4.2, "effective_density_of_conduction_states_at_300_K_per_cm3": 2.2e+20, "conduction_bottom_at": "Γ", "distance_to_the_next_conduction_band_eV": 0.0, "hole_mass_mₑ": 4.5, "hole_masses_by_direction_mₑ": {"along b": 2.9, "along c": 4.5, "along a": 9.9}, "hole_density_of_states_mass_mₑ": 3.8, "effective_density_of_valence_states_at_300_K_per_cm3": 1.9e+20, "valence_top_at": "Γ", "distance_to_the_next_valence_band_eV": 0.0}, "structure": {"cell": {"a": 9.76, "b": 3.197, "c": 16.1}, "sites": [["Rb", "4c", 0.0386, 0.25, 0.1251], ["Sc", "4c", 0.0963, 0.25, 0.6618], ["Sc", "4c", 0.1935, 0.25, 0.3173], ["Sc", "4c", 0.3487, 0.25, 0.9883], ["O", "4c", 0.0249, 0.25, 0.4203], ["O", "4c", 0.2215, 0.25, 0.5544], ["O", "4c", 0.2228, 0.25, 0.8897], ["O", "4c", 0.3203, 0.25, 0.2179], ["O", "4c", 0.4218, 0.25, 0.7715]], "relaxed_in": "r²SCAN", "starting_structure": "a guess, made by putting other elements into another crystal's structure, and relaxing or resizing it with learned potentials"}, "ground_state": {"method": "r²SCAN", "program": "dft", "energy_above_hull_meV_per_atom": 0, "magnetic_order": "none"}, "run_times": {"this_property": ["r²SCAN single point with band energies, 5 runs (36 atoms, 20 k-points): from 16 s (bands at 30 k-points) to 2.1 min (bands at 320 k-points) on 16 vCPUs, summing to 4.7 min.", "BoltzTraP2, band interpolation and Boltzmann transport (36 atoms, 12 bands, 404 irreducible k-points): 8 s on 4 vCPUs (Intel Xeon).", "Together these used 76 vCPU-minutes."]}}